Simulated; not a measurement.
{"material": "I-42m Zr₃GeO₈(001) on Ibam Ba₂ZnSb₂(010)", "family": "junctions of semiconductors and insulators", "design": {"substrate": "Ba2ZnSb2", "film": "Zr3GeO8", "fit": 1}, "method": "One abrupt interface between two stoichiometric slabs in vacuum, at 0 K, with the film strained to the substrate. Indices are on the axes of each space group's standard setting. Each crystal was relaxed beforehand in r²SCAN+rVV10 in VASP. The learned potential PET-MAD ranked its faces and endings, and with D3 chose the arrangement, and but for magnetic metals and some other magnets set the film's thinning and inner displacements and each slab's far face, which DFT holds as they are. r²SCAN+rVV10 in our DFT code (PAW, 480 eV, dipole correction) relaxed up to 6 Å on each side of the interface, and the same atoms of each slab alone, for up to three pairs of endings. The values are those of the pair with the highest work of separation less the cost of its two cuts, which is the potential's less what the bare slabs gain in DFT. Band edges are those of the unstrained bulk crystals in HSE06, plus any spin–orbit shift from r²SCAN in VASP, lined up by the atoms' potentials in each slab's middle, and followed to the interface along any field there.", "check_against_measurements": {"summary": "The valence offsets were compared with published measurements on 103 pairs, whatever face was measured, and the conduction offsets on 40, many of them derived from measured gaps. They were 0.91 and 0.93 eV off (root mean square). Half of the valence offsets were within 0.38 eV, but 19 missed by over 1 eV, and the worst by 3.9 eV. Sorted afterwards, those with a face that is said to be made neutral by a partly filled plane, or with a warning of a field, did no better than predicting no change, and those with a gap of over 6 eV were about 1.2 eV off. The work and the dipole are unchecked. About a fifth of the library was added after this comparison: most of its magnets, ordered alloys and semimetals, every crystal of over 24 atoms, and those with Pr, Nd or a noble gas.", "properties": {"valence offset": {"bar": "missed, with a mean error in a change of 0.92 eV, against a bar of 0.35 and 1.76 for predicting no change", "least_change_taken_as_resolved": "0.95 eV"}, "conduction offset": {"bar": "missed, with a mean error in a change of 0.70 eV, against a bar of 0.35 and 1.42 for predicting no change", "least_change_taken_as_resolved": "0.95 eV"}}}, "known_limit": "Our DFT code often warns that a k-mesh, which is shifted off Γ, lacks the crystal's symmetry. For 107 bulk crystals with that warning, the HSE06 gaps were within 0.1 eV of VASP's. Its effect on the slabs is untested.", "warnings": ["Nothing tests how far the two crystals would react in time, or whether this interface could be grown. Other faces, endings or oxygen contents can give very different values."], "caution": "Some of these results are doubtful; see the notes after them.", "substrate": {"formula": "Ba2ZnSb2", "space_group": "Ibam", "lattice_lengths_A": [7.205, 14.174, 6.968], "face": "(010)", "cells_in_the_ending": 1, "outer_planes_before_relaxing": "Ba₂, Sb₂ at 0.4 Å, Zn₂ at 1.9 Å", "on_the_relaxed_bare_face": "each element's outermost atom lies at a depth of 0.0 Å for Ba, 0.3 Å for Sb and 1.9 Å for Zn", "hse06_gap_eV": 0.62, "r2scan_rvv10_gap_without_spin_orbit_coupling_eV": 0.56, "spin_orbit_coupling_included": true, "bare_ionisation_energy_eV": 3.01, "bare_electron_affinity_eV": 2.4}, "film": {"formula": "Zr3GeO8", "space_group": "I-42m", "lattice_lengths_A": [5.009, 5.009, 10.454], "face": "(001)", "cells_in_the_ending": 1, "outer_planes_before_relaxing": "O₂, ZrGe at 0.9 Å, O₂ at 1.9 Å, O₂ at 2.6 Å", "on_the_relaxed_bare_face": "each element's outermost atom lies at a depth of 0.0 Å for O, 0.7 Å for Ge and 0.9 Å for Zr", "note": "The lattice lengths are the unstrained crystal's, and the bare levels the strained film's.", "hse06_gap_eV": 5.72, "r2scan_rvv10_gap_without_spin_orbit_coupling_eV": 4.58, "spin_orbit_coupling_included": true, "bare_ionisation_energy_eV": 8.75, "bare_electron_affinity_eV": 3.03}, "fit": "2 cells of Zr₃GeO₈(001) on 1 of Ba₂ZnSb₂(010), with [110] along [001], in 50.2 Å² and 136 atoms; the film is strained by +1.7% and −1.6% in the plane and +0.2% along its normal", "values": {"valence_offset_eV": -4.54, "conduction_offset_eV": 0.56, "work_of_separation_J_per_m2": 0.82, "shortest_distance_across_A": 2.73, "interface_dipole_eV": 1.2, "alignment": "straddling (type I), with the lower conduction edge in Ba₂ZnSb₂ and the higher valence edge in Ba₂ZnSb₂"}, "standard_errors": {"valence_offset_eV": 0.07, "conduction_offset_eV": 0.07, "interface_dipole_eV": 0.07}, "definitions": {"valence_offset_eV": "The film's valence edge less the substrate's.", "conduction_offset_eV": "The film's conduction edge less the substrate's.", "work_of_separation_J_per_m2": "The energy to part the interface into two relaxed slabs, with the film still strained.", "shortest_distance_across_A": "The shortest distance between an atom of the substrate and one of the film.", "interface_dipole_eV": "How far joining raises the film's levels against the substrate's, from where a common vacuum level puts them.", "standard_errors": "Rough allowances for tied endings, a field in a slab, charge in r²SCAN's bands or a semimetal's gap on the k-mesh. They aren't statistical, and leave out the method's own error."}, "search": ["the learned potential PET-MAD, with D3's dispersion, relaxed 32 placings of 2 pairs of endings, and has a work of separation of 0.95 J/m² for this one", "Ba₂ZnSb₂ ends, before relaxing and in one cell of its face, in Ba₂, Sb₂ at 0.4 Å, Zn₂ at 1.9 Å", "Zr₃GeO₈ ends, before relaxing and in one cell of its face, in O₂, ZrGe at 0.9 Å, O₂ at 1.9 Å, O₂ at 2.6 Å"], "other_endings": ["in the same DFT with Zr₃GeO₈ ending in O₂, Zr₂ at 1.0 Å, O₂ at 1.9 Å, O₂ at 2.6 Å, which ranks 0.31 J/m² behind: valence offset −4.76 eV, conduction offset +0.34 eV, dipole +0.94 eV and work of separation 0.78 J/m², with a bare ionisation energy of 8.71 eV for Zr₃GeO₈ and O–Ba nearest across (its joined cell's furthest atom, of O, moved 0.52 Å; less sure, for a field in a slab)"], "bonding": "shortest distance across 2.73 Å (O–Ba, the film's atom first); contacts within 1.17 times their covalent radii and 0.7 Å of both atoms' shortest: O–Ba 8.0 per nm² at 2.73–2.74 Å, Ge–Ba 4.0 per nm² at 3.25 Å, Zr–Sb 4.0 per nm² at 3.31–3.33 Å", "structure": {"cell_A": [[6.968, 0.0, 0.0], [0.0, 7.205, 0.0], [0.0, 0.0, 60.48]], "symbols": "Ba Ba Sb Sb Zn Zn Sb Sb Ba Ba Ba Ba Sb Sb Zn Zn Sb Sb Ba Ba Ba Ba Sb Sb Zn Zn Sb Sb Ba Ba Ba Ba Sb Sb Zn Zn Sb Sb Ba Ba O O Zr Zr O O O O Zr Ge O O O O Zr Zr O O O O Zr Ge O O O O Zr Zr O O O O Zr Ge O O O O Zr Zr O O O O Zr Ge O O O O Zr Zr O O O O Zr Ge O O O O Zr Zr O O O O Zr Ge O O O O Zr Zr O O O O Zr Ge O O O O Zr Zr O O O O Zr Ge O O", "substrate_atoms": 40, "positions_from_the_learned_potential_A": [[0.0, 5.69, 6.56], [3.49, 1.53, 6.57], [3.49, 5.1, 6.91], [0.0, 2.13, 6.91], [1.75, 3.61, 8.48], [5.23, 3.61, 8.48], [3.49, 2.13, 10.0], [0.01, 5.09, 10.0], [0.01, 1.45, 10.41], [3.49, 5.76, 10.41], [3.48, 2.14, 13.58], [0.0, 5.07, 13.58], [0.0, 1.48, 13.95], [3.48, 5.73, 13.95], [5.23, 0.0, 15.52], [1.74, 0.0, 15.52], [0.0, 5.73, 17.08], [3.48, 1.48, 17.08], [3.48, 5.07, 17.46], [6.97, 2.14, 17.46], [0.0, 5.74, 20.67], [3.48, 1.46, 20.67], [3.48, 5.08, 21.04], [0.0, 2.12, 21.04], [1.74, 3.6, 22.61], [5.23, 3.6, 22.61], [3.48, 2.12, 24.17], [0.0, 5.08, 24.17], [6.97, 1.46, 24.55], [3.48, 5.74, 24.55], [3.49, 2.13, 27.76], [0.0, 5.07, 27.76], [0.0, 1.44, 28.06], [3.49, 5.76, 28.07], [5.23, 0.0, 29.71], [1.74, 0.0, 29.71], [0.0, 5.76, 31.24], [3.49, 1.44, 31.25], [3.49, 5.03, 31.5], [6.97, 2.18, 31.48], [3.5, 0.26, 53.91], [3.5, 3.62, 53.92], [5.24, 0.14, 52.93], [1.76, 0.13, 52.93], [2.1, 5.54, 52.06], [4.9, 5.54, 52.06], [3.51, 0.38, 51.23], [3.5, 3.48, 51.23], [3.51, 5.54, 50.34], [3.51, 1.93, 50.36], [5.5, 5.53, 49.41], [1.51, 5.54, 49.41], [3.5, 4.14, 48.67], [3.51, 6.94, 48.67], [1.76, 0.13, 47.7], [5.25, 0.13, 47.69], [5.62, 5.54, 46.77], [1.39, 5.54, 46.77], [3.52, 4.0, 46.04], [3.49, 7.07, 46.04], [3.51, 1.94, 45.09], [3.51, 5.54, 45.13], [2.03, 5.53, 44.16], [4.98, 5.55, 44.16], [3.5, 0.54, 43.43], [3.51, 3.34, 43.43], [5.25, 0.13, 42.46], [1.76, 0.13, 42.46], [2.14, 5.54, 41.53], [4.87, 5.54, 41.53], [3.52, 0.4, 40.8], [3.49, 3.47, 40.8], [3.51, 5.54, 39.85], [3.51, 1.94, 39.89], [5.52, 5.54, 38.9], [1.49, 5.55, 38.9], [3.5, 4.14, 38.16], [3.51, 6.93, 38.17], [1.76, 0.1, 37.24], [5.25, 0.1, 37.24], [5.56, 5.52, 36.28], [1.43, 5.52, 36.29], [3.49, 3.86, 35.49], [3.49, 7.11, 35.43], [3.49, 1.87, 34.62], [3.49, 5.48, 34.71], [2.01, 5.42, 33.74], [4.97, 5.42, 33.74], [0.02, 3.86, 53.91], [0.02, 0.01, 53.92], [1.76, 3.74, 52.93], [5.24, 3.74, 52.93], [5.59, 1.94, 52.06], [1.42, 1.94, 52.06], [0.02, 3.99, 51.23], [0.02, 7.09, 51.23], [0.02, 1.93, 50.34], [0.02, 5.54, 50.36], [2.02, 1.93, 49.41], [5.0, 1.94, 49.41], [0.02, 0.54, 48.67], [0.02, 3.34, 48.67], [5.25, 3.74, 47.7], [1.76, 3.74, 47.69], [2.14, 1.94, 46.77], [4.87, 1.93, 46.77], [0.03, 0.4, 46.04], [0.01, 3.47, 46.04], [0.02, 5.54, 45.09], [0.02, 1.94, 45.13], [5.51, 1.92, 44.16], [1.5, 1.95, 44.16], [0.02, 4.14, 43.43], [0.02, 6.94, 43.43], [1.76, 3.74, 42.46], [5.25, 3.74, 42.46], [5.62, 1.94, 41.53], [1.39, 1.93, 41.53], [0.03, 4.0, 40.8], [0.01, 7.07, 40.8], [0.02, 1.94, 39.85], [0.02, 5.54, 39.89], [2.03, 1.94, 38.9], [4.98, 1.95, 38.9], [0.02, 0.54, 38.16], [0.02, 3.33, 38.17], [5.24, 3.7, 37.24], [1.77, 3.71, 37.23], [2.07, 1.89, 36.28], [4.91, 1.89, 36.29], [0.0, 0.29, 35.42], [0.0, 3.54, 35.5], [0.01, 5.53, 34.61], [0.01, 1.94, 34.71], [5.49, 1.99, 33.74], [1.49, 2.0, 33.74]], "relaxed_positions_A": [[0.0, 5.69, 6.56], [3.49, 1.53, 6.57], [3.49, 5.1, 6.91], [0.0, 2.13, 6.91], [1.75, 3.61, 8.48], [5.23, 3.61, 8.48], [3.49, 2.13, 10.0], [0.01, 5.09, 10.0], [0.01, 1.45, 10.41], [3.49, 5.76, 10.41], [3.48, 2.14, 13.58], [0.0, 5.07, 13.58], [0.0, 1.48, 13.95], [3.48, 5.73, 13.95], [5.23, 0.0, 15.52], [1.74, 0.0, 15.52], [0.0, 5.73, 17.08], [3.48, 1.48, 17.08], [3.48, 5.07, 17.46], [6.97, 2.14, 17.46], [0.0, 5.74, 20.67], [3.48, 1.46, 20.67], [3.48, 5.08, 21.04], [0.0, 2.12, 21.04], [1.74, 3.6, 22.61], [5.23, 3.6, 22.61], [3.48, 2.12, 24.17], [0.0, 5.08, 24.17], [6.97, 1.46, 24.55], [3.48, 5.74, 24.55], [3.49, 2.13, 27.76], [0.01, 5.12, 27.76], [0.01, 1.47, 28.09], [3.49, 5.77, 28.09], [5.23, 0.02, 29.72], [1.75, 0.02, 29.72], [0.01, 5.82, 31.3], [3.49, 1.44, 31.29], [3.49, 5.05, 31.5], [6.98, 2.22, 31.49], [3.49, 0.25, 53.91], [3.49, 3.6, 53.92], [5.23, 0.12, 52.93], [1.75, 0.12, 52.93], [2.09, 5.53, 52.06], [4.89, 5.53, 52.06], [3.5, 0.37, 51.23], [3.49, 3.47, 51.23], [3.5, 5.53, 50.34], [3.5, 1.92, 50.36], [5.49, 5.52, 49.41], [1.5, 5.53, 49.41], [3.49, 4.13, 48.67], [3.5, 6.93, 48.67], [1.75, 0.12, 47.7], [5.24, 0.12, 47.69], [5.61, 5.53, 46.77], [1.38, 5.52, 46.77], [3.5, 3.99, 46.04], [3.48, 7.06, 46.04], [3.5, 1.92, 45.09], [3.49, 5.53, 45.13], [2.02, 5.51, 44.16], [4.97, 5.54, 44.16], [3.49, 0.52, 43.43], [3.5, 3.32, 43.44], [5.24, 0.12, 42.46], [1.75, 0.12, 42.46], [2.12, 5.53, 41.53], [4.86, 5.52, 41.53], [3.5, 0.39, 40.8], [3.48, 3.46, 40.8], [3.5, 5.53, 39.85], [3.49, 1.92, 39.9], [5.5, 5.53, 38.93], [1.49, 5.54, 38.93], [3.49, 4.12, 38.18], [3.5, 6.93, 38.18], [1.75, 0.09, 37.24], [5.24, 0.09, 37.23], [5.56, 5.5, 36.31], [1.43, 5.51, 36.31], [3.49, 3.85, 35.52], [3.49, 7.09, 35.48], [3.49, 1.84, 34.6], [3.49, 5.46, 34.72], [2.01, 5.41, 33.77], [4.98, 5.41, 33.77], [0.01, 3.85, 53.91], [0.01, 0.0, 53.92], [1.75, 3.73, 52.93], [5.23, 3.73, 52.93], [5.58, 1.93, 52.06], [1.41, 1.92, 52.06], [0.01, 3.98, 51.23], [0.01, 7.07, 51.23], [0.01, 1.92, 50.34], [0.01, 5.52, 50.36], [2.0, 1.92, 49.41], [4.99, 1.93, 49.41], [0.01, 0.52, 48.67], [0.01, 3.32, 48.67], [5.24, 3.73, 47.7], [1.75, 3.73, 47.69], [2.12, 1.92, 46.77], [4.86, 1.92, 46.77], [0.02, 0.39, 46.04], [-0.01, 3.46, 46.04], [0.01, 5.53, 45.09], [0.01, 1.92, 45.13], [5.5, 1.91, 44.16], [1.49, 1.94, 44.16], [0.01, 4.13, 43.43], [0.01, 6.93, 43.44], [1.75, 3.73, 42.46], [5.24, 3.73, 42.46], [5.61, 1.92, 41.53], [1.38, 1.92, 41.53], [0.02, 3.99, 40.8], [-0.01, 7.06, 40.8], [0.01, 1.92, 39.85], [0.01, 5.53, 39.9], [2.02, 1.92, 38.93], [4.97, 1.94, 38.93], [0.01, 0.52, 38.17], [0.01, 3.32, 38.18], [5.23, 3.69, 37.22], [1.76, 3.69, 37.22], [2.08, 1.88, 36.31], [4.91, 1.88, 36.31], [0.01, 0.29, 35.47], [0.01, 3.53, 35.52], [0.01, 5.53, 34.59], [0.01, 1.92, 34.72], [5.49, 1.97, 33.76], [1.5, 1.97, 33.76]], "largest_force_eV_per_A": 0.069}, "notes_on_the_results": {"warnings": ["The slab of Zr₃GeO₈ carries a field, by which its levels are put 0.47 eV lower at the interface than in its middle. The values are less sure for that."]}, "run_times": ["structure search with the learned potential PET-MAD and D3 (136 atoms): 418 s on 16 vCPUs (AMD EPYC).", "r²SCAN+rVV10 potentials and edges of a bulk crystal in our DFT code, 2 runs (10 to 12 atoms): 9 to 10 s each on 16 vCPUs (AMD EPYC, Intel Xeon).", "HSE06 band edges of a bulk crystal in our DFT code, 2 runs (10 to 12 atoms): 13 to 20 s each on 16 vCPUs (AMD EPYC).", "r²SCAN+rVV10 relaxation of a slab in our DFT code, 5 runs (40 to 136 atoms): 34 to 351 s each on 16 vCPUs (AMD EPYC, Intel Xeon).", "r²SCAN+rVV10 single point of a slab in our DFT code, 5 runs (40 to 136 atoms): 82 to 230 s each on 16 vCPUs (AMD EPYC, Intel Xeon)."]}